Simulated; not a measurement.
{"formula": "Tl3RuO7", "space_group": "Pbam", "property": "orbital make-up of the electronic states", "method": {"name": "r²SCAN, with Löwdin's projections of the states", "program": "our DFT code", "known_error": "In our tests on 61 crystals, our DFT code and VASP agreed within 0.05 eV on a centre and 1 point on a share nine times in ten, but another choice of orbitals often changes a share by 10 to 60% of itself, and typically moves a centre by 0.1 eV, or by 0.3 for an early metal's d and 0.7 for a metal's p."}, "notes": ["Our DFT code projects the states on free atoms' orbitals, made orthogonal by Löwdin's method, and our own script averages over energy, so counts and shares are approximate.", "A shell's centre is the mean energy of the middle 80% of its filled states, over all its element's atoms, and its marks are the means around their 10% and 90% points. Its count includes its share of the bonds, so a formally empty shell has one too.", "What a shell has below the lowest energy that is counted, as in the 2s bands of N, O and F, is left out, so its count can be short.", "Energies are from the Fermi level, and states are counted down to −12 eV, or −17 for Tl 6s. A shell may have gaps between its marks, so its centre is a mean and needn't be a level. Weight in a distant band can pull a mark far out, and the centre too.", "Densities of states are of both spins, and are converged to about 5%, except beside narrow peaks and in dips. Those at the Fermi level are averaged over about 0.1 eV, so beside a steep edge they take in its tail.", "The rest of the states lies in shells that aren't named, such as most elements' outer s, or in no orbital, as between the atoms. Most metals' empty p shells aren't projected on, so their neighbours' counts and shares take in part of that weight.", "These states are calculated without spin–orbit coupling, which would split Tl 6p.", "The remaining notes are on the crystal's structure and ground state.", "Without a U, r²SCAN can turn an insulating oxide or halide with moments into a metal.", "The magnetic orders were compared without spin–orbit coupling, which is strong on Ru, and can change which is lowest.", "r²SCAN can give a metal moments that are too large, or that the real one lacks, and can choose the wrong order."], "values": {"filled_shells": {"Tl 6s": {"electrons_per_atom": 0.8, "centre_eV": -5.83, "lower_mark_eV": -6.9, "upper_mark_eV": -3.5}, "Tl 6p": {"electrons_per_atom": 0.7, "centre_eV": -3.58, "lower_mark_eV": -6.5, "upper_mark_eV": -1.7}, "Ru 4d": {"electrons_per_atom": 5.5, "centre_eV": -4.36, "lower_mark_eV": -7.3, "upper_mark_eV": -0.5}, "O 2p": {"electrons_per_atom": 4.9, "centre_eV": -3.19, "lower_mark_eV": -6.7, "upper_mark_eV": -1.1}}, "states_at_the_fermi_level_per_eV_per_atom": null, "mean_states_per_eV_per_atom_in_ranges_from_the_fermi_level": {"−1.5 to 0 eV": 0.51, "−0.3 to 0 eV": 0.25, "0 to 0.3 eV": 0.02, "0 to 1.5 eV": 0.17}, "shares_at_the_fermi_level_percent": {"O 2p": 62, "Ru 4d": 29, "Tl 6s": 2, "Tl 6p": 2, "the rest": 5}, "states_at_the_fermi_level_per_eV_per_atom_of_its_element": null}, "structure": {"cell": {"a": 7.468, "b": 10.578, "c": 3.666}, "sites": [["Tl", "2a", 0, 0, 0], ["Tl", "4h", 0.229, 0.2397, 0.5], ["Ru", "2c", 0, 0.5, 0], ["O", "2d", 0, 0.5, 0.5], ["O", "4g", 0.1418, 0.3478, 0], ["O", "4g", 0.2254, 0.6027, 0], ["O", "4h", 0.0343, 0.8662, 0.5]], "relaxed_in": "r²SCAN", "starting_structure": "a guess, made by putting other elements into another crystal's structure, and relaxing or resizing it with learned potentials"}, "ground_state": {"method": "r²SCAN", "program": "our DFT code", "energy_above_hull_meV_per_atom": 0, "magnetic_order": "antiferromagnetic"}, "notes_on_the_results": {"notes": ["No value is given for the states at the Fermi level, since the states vary too steeply with energy there for an average to describe them.", "Within 1.5 eV of the Fermi level the density of states, per eV and atom and averaged over about 0.1 eV, is highest (1.08) at −1.35 eV. Within 1.5 eV of the Fermi level it is lowest (0.016) at +0.25 eV."]}, "run_times": {"this_property": ["Our DFT code, r²SCAN single point with density of states (44 atoms, 100 k-points, 567-point k-mesh for the density of states, spin-polarised): 4.8 min on 16 vCPUs (Intel Xeon)."]}}